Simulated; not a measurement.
{"material": "F-43m ZnSe(100) on P-3m1 BaMg₂Sb₂(0001)", "family": "junctions of semiconductors and insulators", "design": {"substrate": "BaMg2Sb2", "film": "ZnSe", "fit": 1}, "method": "One abrupt interface between two stoichiometric slabs in vacuum, at 0 K, with the film strained to the substrate. Indices are on the axes of each space group's standard setting. Each crystal was relaxed beforehand in r²SCAN+rVV10 in VASP. The learned potential PET-MAD ranked its faces and endings, and with D3 chose the arrangement, and but for magnetic metals and some other magnets set the film's thinning and inner displacements and each slab's far face, which DFT holds as they are. r²SCAN+rVV10 in our DFT code (PAW, 480 eV, dipole correction) relaxed up to 6 Å on each side of the interface, and the same atoms of each slab alone, for up to three pairs of endings. The values are those of the pair with the highest work of separation less the cost of its two cuts, which is the potential's less what the bare slabs gain in DFT. Band edges are those of the unstrained bulk crystals in HSE06, plus any spin–orbit shift from r²SCAN in VASP, lined up by the atoms' potentials in each slab's middle, and followed to the interface along any field there.", "check_against_measurements": {"summary": "The valence offsets were compared with published measurements on 103 pairs, whatever face was measured, and the conduction offsets on 40, many of them derived from measured gaps. They were 0.91 and 0.93 eV off (root mean square). Half of the valence offsets were within 0.38 eV, but 19 missed by over 1 eV, and the worst by 3.9 eV. Sorted afterwards, those with a face that is said to be made neutral by a partly filled plane, or with a warning of a field, did no better than predicting no change, and those with a gap of over 6 eV were about 1.2 eV off. The work and the dipole are unchecked. About a fifth of the library was added after this comparison: most of its magnets, ordered alloys and semimetals, every crystal of over 24 atoms, and those with Pr, Nd or a noble gas.", "properties": {"valence offset": {"bar": "missed, with a mean error in a change of 0.92 eV, against a bar of 0.35 and 1.76 for predicting no change", "least_change_taken_as_resolved": "0.95 eV"}, "conduction offset": {"bar": "missed, with a mean error in a change of 0.70 eV, against a bar of 0.35 and 1.42 for predicting no change", "least_change_taken_as_resolved": "0.95 eV"}}}, "known_limit": "Our DFT code often warns that a k-mesh, which is shifted off Γ, lacks the crystal's symmetry. For 107 bulk crystals with that warning, the HSE06 gaps were within 0.1 eV of VASP's. Its effect on the slabs is untested.", "warnings": ["Nothing tests how far the two crystals would react in time, or whether this interface could be grown. Other faces, endings or oxygen contents can give very different values."], "caution": "Some of these results are doubtful; see the notes after them.", "substrate": {"formula": "BaMg2Sb2", "space_group": "P-3m1", "lattice_lengths_A": [4.776, 4.776, 8.149], "face": "(0001)", "cells_in_the_ending": 1, "outer_planes_before_relaxing": "Mg, Sb at 0.9 Å", "on_the_relaxed_bare_face": "each element's outermost atom lies at a depth of 0.0 Å for Mg, 0.5 Å for Sb and 2.8 Å for Ba", "hse06_gap_eV": 1.17, "r2scan_rvv10_gap_without_spin_orbit_coupling_eV": 1.16, "spin_orbit_coupling_included": true, "bare_ionisation_energy_eV": 4.18, "bare_electron_affinity_eV": 3.01}, "film": {"formula": "ZnSe", "space_group": "F-43m", "lattice_lengths_A": [5.645, 5.645, 5.645], "face": "(100)", "cells_in_the_ending": 2, "outer_planes_before_relaxing": "Zn, Se₂ at 1.4 Å, Zn₂ at 2.8 Å", "on_the_relaxed_bare_face": "each element's outermost atom lies at a depth of 0.0 Å for Zn and 0.1 Å for Se", "note": "The lattice lengths are the unstrained crystal's, and the bare levels the strained film's.", "hse06_gap_eV": 2.34, "r2scan_rvv10_gap_without_spin_orbit_coupling_eV": 1.87, "spin_orbit_coupling_included": true, "bare_ionisation_energy_eV": 5.92, "bare_electron_affinity_eV": 3.58}, "fit": "6 cells of ZnSe(100) on 5 of BaMg₂Sb₂(0001), with [011] along [1-100], in 98.8 Å² and 159 atoms; the film is strained by +3.6% and −0.3% in the plane and −1.8% along its normal", "values": {"valence_offset_eV": -1.06, "conduction_offset_eV": 0.11, "work_of_separation_J_per_m2": 0.85, "shortest_distance_across_A": 2.58, "interface_dipole_eV": 0.68, "alignment": "between types I and II, as the two conduction edges are nearly level"}, "standard_errors": {}, "definitions": {"valence_offset_eV": "The film's valence edge less the substrate's.", "conduction_offset_eV": "The film's conduction edge less the substrate's.", "work_of_separation_J_per_m2": "The energy to part the interface into two relaxed slabs, with the film still strained.", "shortest_distance_across_A": "The shortest distance between an atom of the substrate and one of the film.", "interface_dipole_eV": "How far joining raises the film's levels against the substrate's, from where a common vacuum level puts them."}, "search": ["the learned potential PET-MAD, with D3's dispersion, relaxed 32 placings of 2 pairs of endings, and has a work of separation of 0.88 J/m² for this one", "BaMg₂Sb₂ ends, before relaxing and in one cell of its face, in Mg, Sb at 0.9 Å", "ZnSe(100) is made neutral by a partly filled outer plane, and ends, before relaxing and in 2 cells of its face, in Zn, Se₂ at 1.4 Å, Zn₂ at 2.8 Å"], "other_endings": ["in the same DFT with ZnSe ending in Se, Zn₂ at 1.4 Å, Se₂ at 2.8 Å, which ranks 0.69 J/m² behind: valence offset −1.73 eV, conduction offset −0.56 eV, dipole +1.31 eV and work of separation 0.44 J/m², with a bare ionisation energy of 7.22 eV for ZnSe and Se–Mg nearest across (its joined cell's furthest atom, of Sb, moved 1.29 Å; less sure, for a rearranged joined cell)"], "bonding": "shortest distance across 2.58 Å (Zn–Sb, the film's atom first); contacts within 1.17 times their covalent radii and 0.7 Å of both atoms' shortest: Zn–Sb 3.0 per nm² at 2.58–2.63 Å, Se–Mg 5.1 per nm² at 2.61–2.79 Å, Zn–Mg 2.0 per nm² at 2.96 Å", "structure": {"cell_A": [[0.0, 8.272, 0.0], [-11.94, -4.136, 0.0], [0.0, 0.0, 56.0]], "symbols": "Mg Sb Ba Sb Mg Mg Sb Ba Sb Mg Mg Sb Ba Sb Mg Mg Sb Ba Sb Mg Mg Sb Ba Sb Mg Mg Sb Ba Sb Mg Mg Sb Ba Sb Mg Mg Sb Ba Sb Mg Mg Sb Ba Sb Mg Mg Sb Ba Sb Mg Mg Sb Ba Sb Mg Mg Sb Ba Sb Mg Mg Sb Ba Sb Mg Mg Sb Ba Sb Mg Mg Sb Ba Sb Mg Zn Se Se Zn Zn Se Se Zn Zn Se Se Zn Zn Se Se Zn Zn Se Se Zn Zn Se Se Zn Zn Se Se Zn Zn Se Se Zn Zn Se Se Zn Zn Se Se Zn Zn Se Se Zn Zn Se Se Zn Zn Se Se Zn Zn Se Se Zn Zn Se Se Zn Zn Se Se Zn Zn Se Se Zn Zn Se Se Zn Zn Se Se Zn Zn Se Se Zn Zn Se Se Zn", "substrate_atoms": 75, "positions_from_the_learned_potential_A": [[-7.17, 1.38, 7.22], [-9.55, 2.76, 7.75], [-9.55, 0.0, 10.05], [-7.16, 1.38, 12.24], [-9.55, 2.76, 13.11], [-7.16, 1.38, 15.13], [-9.55, 2.76, 16.01], [-9.55, -0.0, 18.2], [-7.16, 1.38, 20.39], [-9.55, 2.76, 21.26], [-7.16, 1.38, 23.28], [-9.55, 2.76, 24.16], [-9.52, -0.01, 26.37], [-7.08, 1.43, 28.35], [-9.34, 2.64, 29.45], [-2.39, 1.38, 7.22], [-4.78, 2.76, 7.75], [-4.77, 0.0, 10.05], [-2.39, 1.38, 12.24], [-4.78, 2.76, 13.11], [-2.39, 1.38, 15.13], [-4.78, 2.76, 16.01], [-4.78, -0.0, 18.2], [-2.39, 1.38, 20.39], [-4.78, 2.76, 21.26], [-2.39, 1.38, 23.28], [-4.78, 2.76, 24.16], [-4.76, 0.02, 26.3], [-2.42, 1.33, 28.64], [-4.86, 2.98, 29.32], [-4.78, 5.52, 7.22], [-7.17, -1.38, 7.75], [-7.16, 4.14, 10.05], [-4.78, 5.51, 12.24], [-7.16, -1.38, 13.11], [-4.78, 5.51, 15.13], [-7.16, -1.38, 16.01], [-7.16, 4.14, 18.2], [-4.78, 5.51, 20.39], [-7.16, -1.38, 21.26], [-4.78, 5.51, 23.28], [-7.16, -1.38, 24.16], [-7.18, 4.15, 26.3], [-4.87, 5.57, 28.34], [-7.09, -1.16, 29.32], [-9.56, -2.76, 7.22], [-0.0, 2.76, 7.75], [-11.94, -4.13, 10.05], [-9.55, -2.76, 12.24], [0.0, 2.76, 13.11], [-9.55, -2.76, 15.13], [0.0, 2.76, 16.01], [0.0, 0.0, 18.2], [-9.55, -2.76, 20.39], [0.0, 2.76, 21.26], [-9.55, -2.76, 23.28], [0.0, 2.76, 24.16], [-0.0, 8.25, 26.41], [-9.52, -2.81, 28.64], [-11.94, -1.53, 29.49], [-0.0, 5.52, 7.22], [-2.39, 6.89, 7.75], [-2.39, 4.14, 10.05], [0.0, 5.51, 12.24], [-2.39, 6.89, 13.11], [0.0, 5.51, 15.13], [-2.39, 6.89, 16.01], [-2.39, 4.14, 18.2], [0.0, 5.51, 20.39], [-2.39, 6.89, 21.26], [0.0, 5.51, 23.28], [-2.39, 6.89, 24.16], [-2.42, 4.13, 26.37], [-0.0, 5.45, 28.57], [-2.6, 6.77, 29.45], [-9.96, 3.14, 48.78], [-7.73, 3.14, 48.66], [-8.22, -1.0, 48.66], [-3.99, 5.2, 47.26], [-7.97, 5.2, 47.26], [-9.96, -3.08, 45.82], [-5.98, 5.22, 45.82], [-9.95, 3.13, 44.47], [-9.95, -1.0, 44.47], [-7.96, 3.13, 43.05], [-7.96, -1.0, 43.05], [-3.98, 5.2, 41.7], [-7.96, 5.2, 41.7], [-9.95, -3.07, 40.28], [-5.97, 5.2, 40.28], [-5.97, -1.0, 38.93], [-5.97, 3.13, 38.93], [-7.96, 3.13, 37.51], [-7.96, -1.0, 37.51], [-4.0, 5.2, 36.17], [-7.93, 5.21, 36.17], [-9.93, -3.02, 34.78], [-5.97, 5.13, 34.7], [-5.91, -1.1, 33.33], [-6.04, 3.04, 33.34], [-8.13, 3.0, 31.93], [-7.89, -0.97, 31.91], [-8.49, 5.16, 31.04], [-5.98, -0.99, 48.78], [-3.75, -1.0, 48.66], [-4.24, 3.14, 48.66], [-0.01, 1.07, 47.26], [-3.99, 1.07, 47.26], [-5.98, 1.05, 45.82], [-2.0, 1.08, 45.82], [-5.97, -1.0, 44.47], [-5.97, 3.13, 44.47], [-3.98, -1.0, 43.05], [-3.98, 3.13, 43.05], [-0.0, 1.07, 41.7], [-3.98, 1.07, 41.7], [-5.97, 1.07, 40.28], [-1.99, 1.07, 40.28], [-1.99, 3.13, 38.93], [-1.99, 7.27, 38.93], [-3.98, -1.0, 37.51], [-3.98, 3.13, 37.51], [-0.0, 1.08, 36.18], [-4.01, 1.07, 36.17], [-5.97, 0.99, 34.7], [-2.01, 1.12, 34.78], [-2.06, 3.17, 33.42], [-1.93, 7.31, 33.48], [-3.81, -1.14, 31.93], [-4.06, 3.17, 31.92], [-3.45, 1.02, 31.03], [-2.0, 3.14, 48.78], [-11.71, -1.0, 48.66], [-0.26, 7.27, 48.66], [-7.97, 1.07, 47.26], [-0.01, 5.2, 47.26], [-2.0, 5.19, 45.82], [-9.96, 1.08, 45.82], [-1.99, 3.13, 44.47], [-1.99, 7.27, 44.47], [-0.0, 3.13, 43.05], [-0.0, 7.27, 43.05], [-7.96, 1.07, 41.7], [-0.0, 5.2, 41.7], [-1.99, 5.2, 40.28], [-9.95, 1.07, 40.28], [-9.95, 3.13, 38.93], [-9.95, -1.0, 38.93], [-0.0, 3.13, 37.51], [-0.0, 7.27, 37.51], [-7.94, 1.06, 36.17], [-0.0, 5.19, 36.18], [-2.0, 5.22, 34.77], [-9.94, 1.08, 34.77], [-10.01, 3.18, 33.48], [-9.89, -0.97, 33.42], [-0.0, 3.18, 32.05], [-0.0, 7.57, 32.03], [-0.01, 5.39, 31.14]], "relaxed_positions_A": [[-7.17, 1.38, 7.22], [-9.55, 2.76, 7.75], [-9.55, 0.0, 10.05], [-7.16, 1.38, 12.24], [-9.55, 2.76, 13.11], [-7.16, 1.38, 15.13], [-9.55, 2.76, 16.01], [-9.55, 0.0, 18.2], [-7.16, 1.38, 20.39], [-9.55, 2.76, 21.26], [-7.16, 1.38, 23.28], [-9.55, 2.76, 24.16], [-9.51, -0.0, 26.35], [-7.07, 1.43, 28.37], [-9.35, 2.64, 29.46], [-2.39, 1.38, 7.22], [-4.78, 2.76, 7.75], [-4.77, 0.0, 10.05], [-2.39, 1.38, 12.24], [-4.78, 2.76, 13.11], [-2.39, 1.38, 15.13], [-4.78, 2.76, 16.01], [-4.78, 0.0, 18.2], [-2.39, 1.38, 20.39], [-4.78, 2.76, 21.26], [-2.39, 1.38, 23.28], [-4.78, 2.76, 24.16], [-4.77, 0.01, 26.29], [-2.41, 1.32, 28.65], [-4.86, 2.97, 29.34], [-4.78, 5.52, 7.22], [-7.17, -1.38, 7.75], [-7.16, 4.14, 10.05], [-4.78, 5.51, 12.24], [-7.16, -1.38, 13.11], [-4.78, 5.51, 15.13], [-7.16, -1.38, 16.01], [-7.16, 4.14, 18.2], [-4.78, 5.51, 20.39], [-7.16, -1.38, 21.26], [-4.78, 5.51, 23.28], [-7.16, -1.38, 24.16], [-7.18, 4.15, 26.29], [-4.87, 5.57, 28.37], [-7.08, -1.17, 29.34], [-9.56, -2.76, 7.22], [-0.0, 2.76, 7.75], [-11.94, -4.13, 10.05], [-9.55, -2.76, 12.24], [0.0, 2.76, 13.11], [-9.55, -2.76, 15.13], [0.0, 2.76, 16.01], [0.0, 0.0, 18.2], [-9.55, -2.76, 20.39], [0.0, 2.76, 21.26], [-9.55, -2.76, 23.28], [0.0, 2.76, 24.16], [-0.0, 8.25, 26.37], [-9.53, -2.81, 28.65], [-11.94, -1.52, 29.51], [-0.0, 5.52, 7.22], [-2.39, 6.89, 7.75], [-2.39, 4.14, 10.05], [0.0, 5.51, 12.24], [-2.39, 6.89, 13.11], [0.0, 5.51, 15.13], [-2.39, 6.89, 16.01], [-2.39, 4.14, 18.2], [0.0, 5.51, 20.39], [-2.39, 6.89, 21.26], [0.0, 5.51, 23.28], [-2.39, 6.89, 24.16], [-2.43, 4.13, 26.35], [-0.0, 5.45, 28.58], [-2.59, 6.78, 29.46], [-9.96, 3.15, 48.79], [-7.72, 3.14, 48.67], [-8.22, -1.0, 48.67], [-3.99, 5.21, 47.27], [-7.97, 5.21, 47.27], [-9.96, -3.08, 45.83], [-5.98, 5.22, 45.83], [-9.95, 3.14, 44.48], [-9.95, -1.0, 44.48], [-7.96, 3.14, 43.06], [-7.96, -1.0, 43.06], [-3.98, 5.21, 41.71], [-7.96, 5.21, 41.71], [-9.95, -3.07, 40.29], [-5.97, 5.21, 40.29], [-5.97, -1.0, 38.94], [-5.97, 3.14, 38.94], [-7.96, 3.14, 37.52], [-7.96, -1.0, 37.52], [-4.01, 5.2, 36.17], [-7.93, 5.21, 36.18], [-9.93, -3.01, 34.8], [-5.97, 5.13, 34.71], [-5.91, -1.09, 33.34], [-6.04, 3.04, 33.34], [-8.12, 3.0, 31.94], [-7.89, -0.96, 31.93], [-8.52, 5.16, 31.05], [-5.98, -0.99, 48.79], [-3.74, -1.0, 48.67], [-4.24, 3.14, 48.67], [-0.01, 1.07, 47.27], [-3.99, 1.07, 47.27], [-5.98, 1.06, 45.83], [-2.0, 1.08, 45.83], [-5.97, -1.0, 44.48], [-5.97, 3.14, 44.48], [-3.98, -1.0, 43.06], [-3.98, 3.14, 43.06], [-0.0, 1.07, 41.71], [-3.98, 1.07, 41.71], [-5.97, 1.07, 40.29], [-1.99, 1.07, 40.29], [-1.99, 3.14, 38.94], [-1.99, 7.27, 38.94], [-3.98, -1.0, 37.52], [-3.98, 3.14, 37.52], [-0.0, 1.08, 36.18], [-4.02, 1.07, 36.18], [-5.97, 1.0, 34.71], [-2.01, 1.12, 34.8], [-2.05, 3.17, 33.42], [-1.94, 7.31, 33.49], [-3.82, -1.14, 31.94], [-4.05, 3.18, 31.93], [-3.42, 1.03, 31.05], [-2.0, 3.15, 48.79], [-11.7, -1.0, 48.67], [-0.26, 7.28, 48.67], [-7.97, 1.07, 47.27], [-0.01, 5.21, 47.27], [-2.0, 5.19, 45.83], [-9.96, 1.08, 45.83], [-1.99, 3.14, 44.48], [-1.99, 7.27, 44.48], [-0.0, 3.14, 43.06], [-0.0, 7.27, 43.06], [-7.96, 1.07, 41.71], [-0.0, 5.21, 41.71], [-1.99, 5.21, 40.29], [-9.95, 1.07, 40.29], [-9.95, 3.14, 38.94], [-9.95, -1.0, 38.94], [-0.0, 3.14, 37.52], [-0.0, 7.27, 37.52], [-7.94, 1.06, 36.17], [-0.0, 5.19, 36.19], [-2.0, 5.22, 34.78], [-9.94, 1.08, 34.78], [-10.01, 3.18, 33.49], [-9.89, -0.97, 33.42], [-0.0, 3.19, 32.06], [-0.0, 7.58, 32.06], [-0.0, 5.41, 31.16]], "largest_force_eV_per_A": 0.028}, "notes_on_the_results": {"warnings": ["ZnSe's bare levels, and so the dipole, are those of its partly filled plane, and may be far from a real surface's. So may the line-up, where the crystals hardly bond.", "Alone, the slab of ZnSe has rearranged, moving an atom of Zn by 1.2 Å. Its bare levels are that slab's, and the work is measured against it."]}, "run_times": ["structure search with the learned potential PET-MAD and D3 (159 atoms): 297 s on 16 vCPUs (AMD EPYC).", "r²SCAN+rVV10 potentials and edges of a bulk crystal in our DFT code, 2 runs (2 to 5 atoms): 5 to 6 s each on 16 vCPUs (AMD EPYC, Intel Xeon).", "HSE06 band edges of a bulk crystal in our DFT code, 2 runs (2 to 5 atoms): 6 to 8 s each on 16 vCPUs (AMD EPYC).", "r²SCAN+rVV10 relaxation of a slab in our DFT code, 5 runs (75 to 159 atoms): 45 to 563 s each on 16 vCPUs (AMD EPYC).", "r²SCAN+rVV10 single point of a slab in our DFT code, 5 runs (75 to 159 atoms): 81 to 473 s each on 16 vCPUs (AMD EPYC)."]}